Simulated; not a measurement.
{"material": "Pna2₁ MgGeN₂(010) on Pca2₁ ZrO₂(210)", "family": "junctions of semiconductors and insulators", "design": {"substrate": "ZrO2 Pca2_1", "film": "MgGeN2", "fit": 1}, "method": "One abrupt interface between two stoichiometric slabs in vacuum, at 0 K, with the film strained to the substrate. Each crystal was relaxed beforehand in r²SCAN+rVV10 in VASP. The learned potential PET-MAD ranked its faces and endings, and with D3 chose the arrangement, and but for a ferromagnet set the film's thinning and inner displacements and each slab's far face, which DFT holds as they are. r²SCAN+rVV10 in our DFT code (PAW, 480 eV, dipole correction) relaxed up to 6 Å on each side of the interface, and the same atoms of each slab alone, for up to three pairs of endings. The values are those of the pair with the highest work of separation less what its two cuts cost in the potential. Band edges are those of the unstrained bulk crystals in HSE06, plus any spin–orbit shift from r²SCAN in VASP, lined up by the atoms' potentials in each slab's middle, and followed to the interface along any field there.", "check_against_measurements": {"summary": "The valence offsets were compared with published measurements on 103 pairs, whatever face was measured, and the conduction offsets on 40, many of them derived from measured gaps. They were 0.91 and 0.93 eV off (root mean square). Half of the valence offsets were within 0.38 eV, but 19 missed by over 1 eV, and the worst by 3.9 eV. Sorted afterwards, those with a face that is said to be made neutral by a partly filled plane, or with a warning of a field, did no better than predicting no change, and those with a gap of over 6 eV were about 1.2 eV off. The work and the dipole are unchecked. About a fifth of the library was added after this comparison: most of its magnets, ordered alloys and semimetals, every crystal of over 24 atoms, and those with Pr, Nd or a noble gas.", "properties": {"valence offset": {"bar": "missed, with a mean error in a change of 0.92 eV, against a bar of 0.35 and 1.76 for predicting no change", "least_change_taken_as_resolved": "0.95 eV"}, "conduction offset": {"bar": "missed, with a mean error in a change of 0.70 eV, against a bar of 0.35 and 1.42 for predicting no change", "least_change_taken_as_resolved": "0.95 eV"}}}, "known_limit": "Where a line on other endings gives only their values, their warnings weren't printed. Such an ending may have a field, charge in its bands, next to no gap or rearranged atoms, as about half of those in a test of junctions did.", "warnings": ["Nothing tests whether the two crystals would react, or whether this interface could be grown. Other faces, endings or oxygen contents can give very different values."], "substrate": {"formula": "ZrO2", "space_group": "Pca2_1", "lattice_lengths_A": [5.272, 5.064, 5.085], "face": "(210)", "cells_in_the_ending": 1, "outer_planes_before_relaxing": "ZrO, ZrO at 0.3 Å, O₃ at 0.7 Å, O₂ at 1.1 Å", "hse06_gap_eV": 5.5, "spin_orbit_coupling_included": true, "bare_ionisation_energy_eV": 7.57, "bare_electron_affinity_eV": 2.07}, "film": {"formula": "MgGeN2", "space_group": "Pna2_1", "lattice_lengths_A": [5.491, 6.593, 5.162], "face": "(010)", "cells_in_the_ending": 1, "outer_planes_before_relaxing": "MgGeN₂, MgGeN₂ at 1.8 Å", "hse06_gap_eV": 4.17, "spin_orbit_coupling_included": true, "bare_ionisation_energy_eV": 6.54, "bare_electron_affinity_eV": 2.37}, "fit": "2 cells of MgGeN₂(010) on 1 of ZrO₂(210), with [001] along [001], in 58.1 Å² and 192 atoms; the film is strained by +4.0% and −1.5% in the plane and −1.0% along its normal", "values": {"valence_offset_eV": 1.5, "conduction_offset_eV": 0.16, "work_of_separation_J_per_m2": 1.74, "shortest_distance_across_A": 1.82, "interface_dipole_eV": 0.47, "alignment": "staggered (type II), with the lower conduction edge in ZrO₂ and the higher valence edge in MgGeN₂"}, "standard_errors": {"work_of_separation_J_per_m2": 0.1, "valence_offset_eV": 0.09, "conduction_offset_eV": 0.09, "interface_dipole_eV": 0.09, "shortest_distance_across_A": 0.02}, "definitions": {"valence_offset_eV": "The film's valence edge less the substrate's.", "conduction_offset_eV": "The film's conduction edge less the substrate's.", "work_of_separation_J_per_m2": "The energy to part the interface into two relaxed slabs, with the film still strained.", "shortest_distance_across_A": "The shortest distance between an atom of the substrate and one of the film.", "interface_dipole_eV": "How far joining raises the film's levels against the substrate's, from where a common vacuum level puts them.", "standard_errors": "Rough allowances for tied endings, a field in a slab or charge in r²SCAN's bands. They aren't statistical, and leave out the method's own error."}, "search": ["the learned potential PET-MAD, with D3's dispersion, relaxed 64 placings of 2 pairs of endings, and has a work of separation of 1.80 J/m² for this one", "ZrO₂ ends, before relaxing and in one cell of its face, in ZrO, ZrO at 0.3 Å, O₃ at 0.7 Å, O₂ at 1.1 Å", "MgGeN₂ ends, before relaxing and in one cell of its face, in MgGeN₂, MgGeN₂ at 1.8 Å"], "other_endings": ["in the same DFT with MgGeN₂ ending in another arrangement of the same planes, which ranks 0.03 J/m² behind: valence offset +1.67 eV, conduction offset +0.34 eV, dipole +0.66 eV and work of separation 1.54 J/m²", "another pair of endings ties with the first, in this ranking or in the potential's alone, so its values could have come first"], "bonding": "shortest distance across 1.82 Å (Ge–O, the film's atom first); contacts within 1.17 times their covalent radii and 0.7 Å of both atoms' shortest: Ge–O 3.4 per nm² at 1.82–1.85 Å, Mg–O 3.4 per nm² at 2.08–2.10 Å, N–Zr 5.2 per nm² at 2.26–2.60 Å", "structure": {"cell_A": [[5.085, 0.0, 0.0], [0.0, 11.418, 0.0], [0.0, 0.0, 51.2]], "symbols": "O Zr Zr O O O O O O Zr Zr O O Zr Zr O O O O O O Zr Zr O O Zr Zr O O O O O O Zr Zr O O Zr Zr O O O O O O Zr Zr O O Zr Zr O O O O O O Zr Zr O O Zr Zr O O O O O O Zr Zr O O Zr Zr O O O O O O Zr Zr O O Zr Zr O O O O O O Zr Zr O N Mg Ge N N Ge Mg N N Mg Ge N N Ge Mg N N Mg Ge N N Ge Mg N N Mg Ge N N Ge Mg N N Mg Ge N N Ge Mg N N Mg Ge N N Ge Mg N N Mg Ge N N Ge Mg N N Mg Ge N N Ge Mg N N Mg Ge N N Ge Mg N N Mg Ge N N Ge Mg N N Mg Ge N N Ge Mg N N Mg Ge N N Ge Mg N", "substrate_atoms": 96, "positions_from_the_learned_potential_A": [[0.91, 6.38, 6.85], [2.08, 5.04, 7.66], [0.16, 10.7, 7.5], [1.18, 0.81, 6.83], [1.36, 9.08, 7.64], [3.96, 8.96, 7.81], [0.93, 3.41, 7.81], [3.45, 3.36, 7.91], [3.49, 0.03, 8.22], [2.28, 1.73, 8.26], [0.13, 7.46, 8.37], [3.49, 6.18, 8.56], [0.96, 10.99, 9.32], [2.65, 9.58, 9.24], [4.88, 3.67, 9.51], [0.99, 5.55, 9.37], [1.15, 2.08, 9.95], [3.71, 1.99, 10.17], [1.34, 8.08, 10.07], [3.89, 8.02, 10.26], [3.23, 4.45, 10.58], [2.62, 6.39, 10.6], [5.04, 0.49, 10.91], [3.32, 10.7, 10.88], [0.66, 3.89, 11.6], [2.47, 2.77, 11.68], [0.02, 8.29, 11.95], [0.74, 10.19, 11.95], [1.27, 6.56, 12.26], [3.81, 6.48, 12.42], [1.27, 1.2, 12.44], [3.81, 1.11, 12.6], [3.25, 8.91, 12.88], [2.55, 10.82, 12.91], [0.01, 4.96, 13.2], [3.25, 3.83, 13.21], [0.71, 8.34, 13.98], [2.55, 7.21, 14.0], [0.01, 1.35, 14.29], [0.71, 3.26, 14.31], [1.27, 11.06, 14.6], [3.81, 10.97, 14.76], [1.27, 5.69, 14.78], [3.81, 5.61, 14.94], [3.25, 1.98, 15.22], [2.55, 3.9, 15.25], [0.01, 9.46, 15.54], [3.25, 8.33, 15.55], [0.71, 1.41, 16.32], [2.55, 0.28, 16.34], [0.01, 5.84, 16.63], [0.71, 7.75, 16.65], [1.27, 4.13, 16.93], [3.81, 4.04, 17.1], [1.27, 10.18, 17.11], [3.81, 10.1, 17.28], [3.25, 6.47, 17.56], [2.55, 8.39, 17.59], [0.01, 2.53, 17.87], [3.25, 1.4, 17.89], [0.71, 5.9, 18.66], [2.55, 4.77, 18.68], [0.01, 10.33, 18.96], [0.71, 0.83, 18.99], [1.27, 8.62, 19.27], [3.81, 8.54, 19.44], [1.27, 3.26, 19.45], [3.79, 3.22, 19.59], [3.24, 10.95, 19.89], [2.57, 1.44, 19.87], [5.09, 7.02, 20.26], [3.27, 5.87, 20.32], [0.7, 10.38, 20.98], [2.54, 9.24, 20.99], [0.04, 3.41, 21.21], [0.74, 5.32, 21.35], [1.31, 1.67, 21.57], [3.85, 1.65, 21.61], [1.27, 7.74, 21.9], [3.82, 7.8, 21.96], [3.46, 4.1, 22.49], [2.55, 6.08, 22.33], [0.04, 0.14, 22.53], [3.26, 10.42, 22.53], [0.76, 3.41, 23.2], [2.57, 2.29, 23.22], [0.03, 7.92, 23.86], [0.77, 9.89, 23.65], [1.1, 6.11, 24.27], [3.78, 6.24, 23.9], [1.28, 0.87, 24.14], [3.84, 0.85, 24.04], [3.25, 8.78, 24.78], [2.59, 10.67, 24.41], [4.75, 4.49, 24.4], [2.92, 3.44, 24.94], [2.91, 9.19, 44.37], [3.59, 11.06, 44.22], [1.24, 9.42, 43.95], [0.51, 11.08, 44.09], [0.52, 8.22, 42.74], [1.05, 6.41, 42.64], [3.54, 8.31, 42.65], [2.9, 6.34, 42.52], [0.36, 11.35, 41.1], [0.99, 9.36, 40.97], [3.59, 11.28, 40.98], [3.09, 9.44, 40.88], [3.08, 6.59, 39.48], [3.58, 8.42, 39.37], [0.99, 6.49, 39.34], [0.35, 8.47, 39.25], [2.9, 9.19, 37.84], [3.53, 11.17, 37.75], [1.04, 9.24, 37.71], [0.54, 11.07, 37.61], [0.54, 8.21, 36.21], [1.04, 6.39, 36.11], [3.53, 8.32, 36.07], [2.9, 6.33, 35.98], [0.35, 11.33, 34.57], [0.99, 9.34, 34.48], [3.58, 11.27, 34.45], [3.08, 9.45, 34.35], [3.08, 6.59, 32.95], [3.58, 8.42, 32.84], [0.99, 6.49, 32.81], [0.35, 8.47, 32.72], [2.9, 9.19, 31.31], [3.53, 11.17, 31.22], [1.04, 9.24, 31.19], [0.54, 11.07, 31.05], [0.56, 8.25, 29.66], [1.08, 6.41, 29.61], [3.54, 8.34, 29.54], [2.92, 6.36, 29.54], [0.33, 11.4, 27.92], [1.0, 9.35, 27.79], [3.56, 11.29, 27.9], [3.11, 9.46, 27.74], [3.18, 6.53, 26.61], [3.75, 8.23, 26.47], [1.23, 6.48, 26.32], [0.43, 8.32, 26.06], [2.91, 3.48, 44.37], [3.59, 5.36, 44.22], [1.24, 3.71, 43.95], [0.51, 5.37, 44.09], [0.52, 2.51, 42.74], [1.05, 0.7, 42.64], [3.54, 2.6, 42.65], [2.9, 0.63, 42.52], [0.36, 5.64, 41.1], [0.99, 3.65, 40.97], [3.59, 5.57, 40.98], [3.09, 3.74, 40.88], [3.08, 0.88, 39.48], [3.58, 2.71, 39.37], [0.99, 0.78, 39.34], [0.35, 2.77, 39.25], [2.9, 3.48, 37.84], [3.53, 5.46, 37.75], [1.04, 3.54, 37.71], [0.54, 5.36, 37.61], [0.54, 2.5, 36.21], [1.04, 0.68, 36.11], [3.53, 2.61, 36.07], [2.9, 0.62, 35.98], [0.35, 5.62, 34.57], [0.99, 3.63, 34.48], [3.58, 5.56, 34.45], [3.08, 3.74, 34.35], [3.08, 0.88, 32.95], [3.58, 2.71, 32.84], [0.99, 0.78, 32.81], [0.35, 2.77, 32.72], [2.9, 3.48, 31.31], [3.53, 5.46, 31.22], [1.04, 3.54, 31.19], [0.55, 5.36, 31.1], [0.53, 2.49, 29.69], [1.03, 0.67, 29.53], [3.52, 2.56, 29.59], [2.88, 0.58, 29.47], [0.4, 5.63, 28.1], [0.96, 3.67, 27.98], [3.64, 5.54, 28.04], [3.02, 3.74, 27.95], [2.91, 0.92, 26.53], [3.52, 2.71, 26.49], [0.84, 1.2, 26.14], [0.18, 3.14, 26.15]], "relaxed_positions_A": [[0.91, 6.38, 6.85], [2.08, 5.04, 7.66], [0.16, 10.7, 7.5], [1.18, 0.81, 6.83], [1.36, 9.08, 7.64], [3.96, 8.96, 7.81], [0.93, 3.41, 7.81], [3.45, 3.36, 7.91], [3.49, 0.03, 8.22], [2.28, 1.73, 8.26], [0.13, 7.46, 8.37], [3.49, 6.18, 8.56], [0.96, 10.99, 9.32], [2.65, 9.58, 9.24], [4.88, 3.67, 9.51], [0.99, 5.55, 9.37], [1.15, 2.08, 9.95], [3.71, 1.99, 10.17], [1.34, 8.08, 10.07], [3.89, 8.02, 10.26], [3.23, 4.45, 10.58], [2.62, 6.39, 10.6], [5.04, 0.49, 10.91], [3.32, 10.7, 10.88], [0.66, 3.89, 11.6], [2.47, 2.77, 11.68], [0.02, 8.29, 11.95], [0.74, 10.19, 11.95], [1.27, 6.56, 12.26], [3.81, 6.48, 12.42], [1.27, 1.2, 12.44], [3.81, 1.11, 12.6], [3.25, 8.91, 12.88], [2.55, 10.82, 12.91], [0.01, 4.96, 13.2], [3.25, 3.83, 13.21], [0.71, 8.34, 13.98], [2.55, 7.21, 14.0], [0.01, 1.35, 14.29], [0.71, 3.26, 14.31], [1.27, 11.06, 14.6], [3.81, 10.97, 14.76], [1.27, 5.69, 14.78], [3.81, 5.61, 14.94], [3.25, 1.98, 15.22], [2.55, 3.9, 15.25], [0.01, 9.46, 15.54], [3.25, 8.33, 15.55], [0.71, 1.41, 16.32], [2.55, 0.28, 16.34], [0.01, 5.84, 16.63], [0.71, 7.75, 16.65], [1.27, 4.13, 16.93], [3.81, 4.04, 17.1], [1.27, 10.18, 17.11], [3.81, 10.1, 17.28], [3.25, 6.47, 17.56], [2.55, 8.39, 17.59], [0.01, 2.53, 17.87], [3.25, 1.4, 17.89], [0.71, 5.9, 18.66], [2.55, 4.77, 18.68], [0.01, 10.33, 18.96], [0.71, 0.83, 18.99], [1.27, 8.62, 19.27], [3.81, 8.54, 19.44], [1.27, 3.26, 19.45], [3.8, 3.22, 19.58], [3.24, 10.95, 19.88], [2.57, 1.44, 19.88], [5.08, 7.02, 20.27], [3.27, 5.86, 20.31], [0.69, 10.38, 20.98], [2.54, 9.25, 21.0], [0.03, 3.41, 21.22], [0.74, 5.32, 21.35], [1.31, 1.67, 21.57], [3.85, 1.65, 21.61], [1.27, 7.74, 21.9], [3.81, 7.79, 21.96], [3.45, 4.1, 22.49], [2.54, 6.08, 22.35], [0.04, 0.13, 22.54], [3.26, 10.41, 22.55], [0.76, 3.42, 23.2], [2.57, 2.28, 23.22], [0.03, 7.92, 23.86], [0.78, 9.89, 23.66], [1.12, 6.11, 24.25], [3.78, 6.23, 23.9], [1.29, 0.87, 24.14], [3.85, 0.86, 24.04], [3.27, 8.78, 24.79], [2.59, 10.68, 24.45], [4.75, 4.49, 24.42], [2.93, 3.41, 24.94], [2.91, 9.16, 44.38], [3.59, 11.03, 44.23], [1.24, 9.39, 43.96], [0.51, 11.05, 44.1], [0.52, 8.19, 42.75], [1.05, 6.38, 42.65], [3.54, 8.28, 42.66], [2.9, 6.31, 42.53], [0.36, 11.32, 41.11], [0.99, 9.33, 40.98], [3.59, 11.25, 40.98], [3.09, 9.41, 40.88], [3.08, 6.56, 39.48], [3.59, 8.38, 39.38], [0.99, 6.46, 39.35], [0.35, 8.44, 39.26], [2.9, 9.15, 37.84], [3.53, 11.14, 37.75], [1.04, 9.21, 37.72], [0.54, 11.04, 37.62], [0.54, 8.18, 36.22], [1.04, 6.36, 36.11], [3.53, 8.29, 36.08], [2.9, 6.3, 35.99], [0.35, 11.3, 34.58], [0.99, 9.31, 34.49], [3.58, 11.24, 34.46], [3.08, 9.42, 34.35], [3.08, 6.56, 32.96], [3.59, 8.38, 32.85], [0.99, 6.46, 32.82], [0.35, 8.44, 32.73], [2.9, 9.15, 31.32], [3.53, 11.14, 31.23], [1.04, 9.21, 31.19], [0.53, 11.04, 31.05], [0.57, 8.22, 29.66], [1.08, 6.38, 29.61], [3.54, 8.3, 29.56], [2.93, 6.33, 29.53], [0.34, 11.37, 27.92], [1.0, 9.31, 27.81], [3.56, 11.24, 27.91], [3.11, 9.41, 27.75], [3.2, 6.47, 26.58], [3.76, 8.19, 26.47], [1.25, 6.46, 26.32], [0.45, 8.3, 26.05], [2.91, 3.45, 44.38], [3.59, 5.32, 44.23], [1.24, 3.68, 43.96], [0.51, 5.34, 44.1], [0.52, 2.48, 42.75], [1.05, 0.67, 42.65], [3.54, 2.57, 42.66], [2.9, 0.6, 42.53], [0.36, 5.61, 41.11], [0.99, 3.62, 40.98], [3.59, 5.54, 40.98], [3.09, 3.7, 40.88], [3.08, 0.85, 39.48], [3.59, 2.68, 39.38], [0.99, 0.75, 39.35], [0.35, 2.73, 39.26], [2.9, 3.45, 37.84], [3.53, 5.43, 37.75], [1.04, 3.5, 37.72], [0.54, 5.33, 37.62], [0.54, 2.47, 36.22], [1.04, 0.65, 36.11], [3.53, 2.58, 36.08], [2.9, 0.59, 35.99], [0.35, 5.59, 34.58], [0.99, 3.6, 34.49], [3.58, 5.53, 34.46], [3.08, 3.71, 34.35], [3.08, 0.85, 32.96], [3.59, 2.68, 32.85], [0.99, 0.75, 32.82], [0.35, 2.73, 32.73], [2.9, 3.45, 31.32], [3.53, 5.43, 31.23], [1.04, 3.5, 31.19], [0.55, 5.33, 31.1], [0.53, 2.46, 29.69], [1.03, 0.64, 29.54], [3.52, 2.54, 29.6], [2.88, 0.55, 29.46], [0.41, 5.59, 28.09], [0.96, 3.64, 27.98], [3.65, 5.49, 28.03], [3.02, 3.69, 27.94], [2.92, 0.84, 26.49], [3.53, 2.66, 26.49], [0.83, 1.16, 26.15], [0.19, 3.11, 26.14]], "largest_force_eV_per_A": 0.073}, "run_times": ["structure search with the learned potential PET-MAD and D3 (192 atoms): 479 s on 16 vCPUs (Intel Xeon).", "r²SCAN+rVV10 potentials and edges of a bulk crystal in our DFT code, 2 runs (12 to 16 atoms): 8 to 9 s each on 16 vCPUs (AMD EPYC, Intel Xeon).", "HSE06 band edges of a bulk crystal in our DFT code, 2 runs (12 to 16 atoms): 8 to 14 s each on 16 vCPUs (AMD EPYC).", "r²SCAN+rVV10 relaxation of a slab in our DFT code, 5 runs (96 to 192 atoms): 58 to 669 s each on 16 vCPUs (AMD EPYC, Intel Xeon).", "r²SCAN+rVV10 single point of a slab in our DFT code, 5 runs (96 to 192 atoms): 30 to 143 s each on 16 vCPUs (AMD EPYC)."]}